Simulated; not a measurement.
{"material": "Pm-3m ScRh₃(111) on C2/c ZnSiO₃(100)", "family": "metals on semiconductors and insulators", "design": {"substrate": "ZnSiO3", "film": "ScRh3", "fit": 1}, "method": "One abrupt interface between two stoichiometric slabs in vacuum, at 0 K, with the film strained to the substrate. Indices are on the axes of each space group's standard setting. Each crystal was relaxed beforehand in r²SCAN+rVV10 in VASP. The learned potential PET-MAD ranked its faces and endings, and with D3 chose the arrangement, and but for magnetic metals and some other magnets set the film's thinning and inner displacements and each slab's far face, which DFT holds as they are. r²SCAN+rVV10 in our DFT code (PAW, 480 eV, dipole correction) relaxed up to 6 Å on each side of the interface, and the same atoms of each slab alone, for up to three pairs of endings. The values are those of the pair with the highest work of separation less the cost of its two cuts, which is the potential's less what the bare slabs gain in DFT. That pair's bare substrate is then looked up in a table, made once beforehand, of the slabs that this library's calculations relaxed for the same cut of that face. The lowest in the same cell and on the same k-mesh is taken, unless one on another mesh, or in a smaller cell that tiles this one, is clearly lower. Any with more paired anions is passed over. The table's slab is run as it stands, in this cell and on this k-mesh, and here it's 0.21 J/m² lower than the search's own. So the work of separation, the substrate's bare levels and the dipole are that slab's. The bare film is the search's own, and may not be its lowest. The field that carries the joined cell's band edges to the interface is still fitted with the search's own slab. Band edges are those of the unstrained bulk crystals in HSE06, plus any spin–orbit shift, lined up by the atoms' potentials in each slab's middle, and followed to the interface along any field there. The spin–orbit shifts of ZnSiO₃ are from r²SCAN in VASP.", "check_against_measurements": {"summary": "The barriers were compared with published measurements on 249 pairs, whatever face was measured and with a pair's two barriers related by its measured gap, and were 0.45 eV off for electrons and 0.53 for holes (root mean square), with the largest misses on wide gaps. Their differences between two substrates under one metal beat predicting none, though for electrons only narrowly without the gaps of over 5 eV, but those between two metals on one substrate didn't: they were 0.44 eV off against 0.38, though 70% of those measured at 0.2 eV or more had the right sign. The works were compared with those of 62 pairs, mostly from liquid drops on ceramics or glass and then raised by 28% (the median by which the solid metals' calculated surface energies exceed their liquids' measured surface tensions), and were 0.76 J/m² too high on average, most of all on nitrides, SiC and diamond, and their differences were worse than predicting none (1.04 against 0.54 J/m²). The dipole is unchecked. Where two metals' barriers were calculated to differ by 0.65 eV or more, the measured difference was typically a third of that, so a ranking of metals is the calculation's, and may not hold in real contacts. The 25 electron barriers that were calculated at 0.6 eV or less, with 1.5 eV or more for holes, were 0.5 eV too low on average. About a fifth of the library was added after this comparison: most of its magnets, ordered alloys and semimetals, every crystal of over 24 atoms, and those with Pr, Nd or a noble gas. Eleven electron barriers with those metals, seven of them Cr's, were then 0.77 eV off, or 0.43 without Cr on BN, which was 2.2 eV too low. Three more were stopped unfinished.", "properties": {"electron barrier": {"bar": "missed, with an error in a change of substrate of 0.63 eV, against a bar of 0.40 and 1.31 for predicting no change", "least_change_taken_as_resolved": "0.65 eV"}, "hole barrier": {"bar": "missed, with an error in a change of substrate of 0.80 eV, against a bar of 0.40 and 1.71 for predicting no change", "least_change_taken_as_resolved": "0.8 eV"}}, "failed": {"a barrier's change between two metals on one substrate": "an error of 0.44 eV, against a bar of 0.40 and 0.38 for predicting no change", "work of separation": "an error in a change of 1.04 J/m², against a bar of 0.45 and 0.54 for predicting no change"}}, "known_limit": "Against measurements of liquid metals on crystals with a gap, this method's works of separation did worse than predicting no change. They are those of ideal, clean faces, and can be many times the measured ones, above all on diamond, SiC and nitrides.", "warnings": ["Nothing tests how far the two crystals would react in time, or whether this interface could be grown. Other faces, endings or oxygen contents can give very different values."], "caution": "Some of these results are doubtful; see the notes after them.", "substrate": {"formula": "ZnSiO3", "space_group": "C2/c", "lattice_lengths_A": [9.714, 9.108, 5.284], "face": "(100)", "cells_in_the_ending": 1, "outer_planes_before_relaxing": "Zn₂, O₆ at 1.2 Å, Si₂ at 1.8 Å, Si₂ at 2.8 Å (the cut goes through a plane of Zn₄, and leaves it partly filled, with Zn₂)", "on_the_relaxed_bare_face": "each element's outermost atom lies at a depth of 0.0 Å for Zn, 0.3 Å for O and 1.0 Å for Si", "hse06_gap_eV": 5.55, "r2scan_rvv10_gap_without_spin_orbit_coupling_eV": 4.15, "spin_orbit_coupling_included": true, "bare_ionisation_energy_eV": 7.52, "bare_electron_affinity_eV": 1.97}, "film": {"formula": "ScRh3", "space_group": "Pm-3m", "lattice_lengths_A": [3.891, 3.891, 3.891], "face": "(111)", "cells_in_the_ending": 1, "outer_planes_before_relaxing": "ScRh₃, ScRh₃ at 2.2 Å", "on_the_relaxed_bare_face": "each element's outermost atom lies at a depth of 0.0 Å for Sc and 0.2 Å for Rh", "note": "The lattice lengths are the unstrained crystal's, and the bare levels the strained film's.", "bare_work_function_eV": 4.35}, "fit": "2 cells of ScRh₃(111) on 1 of ZnSiO₃(100), with [10-1] along [001], in 48.1 Å² and 128 atoms; the film is strained by −4.0% and −4.4% in the plane and +2.6% along its normal", "values": {"electron_barrier_eV": 1.18, "hole_barrier_eV": 4.37, "work_of_separation_J_per_m2": 2.31, "shortest_distance_across_A": 2.1, "interface_dipole_eV": 1.2}, "standard_errors": {}, "definitions": {"electron_barrier_eV": "The substrate's conduction edge less the Fermi level.", "hole_barrier_eV": "The Fermi level less the substrate's valence edge.", "work_of_separation_J_per_m2": "The energy to part the interface into two relaxed slabs, with the film still strained.", "shortest_distance_across_A": "The shortest distance between an atom of the substrate and one of the film.", "interface_dipole_eV": "How far joining raises the film's levels against the substrate's, from where a common vacuum level puts them."}, "search": ["the learned potential PET-MAD, with D3's dispersion, relaxed 32 placings, and has a work of separation of 2.51 J/m² for this one, against its own bare slabs", "ZnSiO₃ ends, before relaxing and in one cell of its face, in Zn₂, O₆ at 1.2 Å, Si₂ at 1.8 Å, Si₂ at 2.8 Å (the cut goes through a plane of Zn₄, and leaves it partly filled, with Zn₂)", "ScRh₃ ends, before relaxing and in one cell of its face, in ScRh₃, ScRh₃ at 2.2 Å"], "other_endings": [], "bonding": "shortest distance across 2.10 Å (Sc–O, the film's atom first); contacts within 1.17 times their covalent radii and 0.7 Å of both atoms' shortest: Sc–O 8.3 per nm² at 2.10–2.21 Å, Rh–Zn 12.5 per nm² at 2.50–2.61 Å", "structure": {"cell_A": [[5.284, 0.0, 0.0], [0.0, 9.108, 0.0], [0.0, 0.0, 44.8]], "symbols": "Zn Zn O O O O O O Si Si Si Si O O O O O O Zn Zn Zn Zn O O O O O O Si Si Si Si O O O O O O Zn Zn Zn Zn O O O O O O Si Si Si Si O O O O O O Zn Zn Zn Zn O O O O O O Si Si Si Si O O O O O O Zn Zn Sc Rh Rh Rh Sc Rh Rh Rh Sc Rh Rh Rh Sc Rh Rh Rh Sc Rh Rh Rh Sc Rh Rh Rh Sc Rh Rh Rh Sc Rh Rh Rh Sc Rh Rh Rh Sc Rh Rh Rh Sc Rh Rh Rh Sc Rh Rh Rh", "substrate_atoms": 80, "positions_from_the_learned_potential_A": [[5.17, 0.92, 6.98], [0.04, 6.56, 7.31], [0.85, 2.44, 7.31], [3.46, 6.56, 7.27], [3.38, 0.82, 7.45], [0.7, 8.33, 7.51], [4.05, 4.09, 7.6], [1.33, 5.0, 7.56], [0.3, 3.71, 8.04], [2.95, 5.25, 8.01], [3.31, 0.79, 9.03], [0.71, 8.4, 9.15], [4.83, 0.36, 9.6], [2.2, 8.81, 9.61], [0.36, 3.78, 9.67], [2.96, 5.3, 9.65], [2.93, 2.17, 9.8], [0.28, 6.93, 9.71], [1.37, 5.46, 10.85], [4.0, 3.56, 10.81], [1.35, 2.39, 10.81], [3.98, 6.66, 10.78], [2.46, 6.9, 11.93], [5.1, 2.2, 11.93], [4.99, 5.33, 11.94], [2.35, 3.78, 11.94], [0.68, 8.85, 12.11], [3.32, 0.26, 12.11], [2.15, 8.33, 12.61], [4.79, 0.77, 12.61], [4.99, 5.33, 13.57], [2.35, 3.78, 13.57], [1.17, 4.81, 14.07], [3.81, 4.3, 14.07], [2.14, 8.34, 14.24], [4.78, 0.77, 14.24], [4.68, 6.76, 14.25], [2.04, 2.35, 14.25], [3.12, 0.95, 15.36], [0.48, 8.16, 15.36], [3.12, 6.95, 15.36], [0.48, 2.15, 15.36], [4.2, 2.35, 16.46], [1.56, 6.76, 16.46], [1.45, 0.77, 16.48], [4.09, 8.34, 16.48], [2.42, 4.3, 16.65], [5.07, 4.81, 16.65], [3.89, 3.78, 17.14], [1.25, 5.33, 17.14], [1.45, 0.77, 18.11], [4.09, 8.33, 18.11], [2.91, 0.26, 18.6], [0.27, 8.85, 18.6], [3.88, 3.82, 18.78], [1.25, 5.33, 18.79], [1.13, 2.2, 18.78], [3.78, 6.92, 18.82], [4.85, 5.53, 19.9], [2.18, 3.62, 19.8], [4.83, 2.38, 19.82], [2.21, 6.74, 19.91], [0.67, 6.88, 21.05], [3.29, 2.2, 20.94], [3.22, 5.44, 21.11], [0.55, 3.75, 20.97], [4.19, 8.84, 21.2], [1.56, 0.2, 21.1], [0.39, 8.33, 21.69], [2.99, 0.77, 21.6], [3.15, 5.24, 22.71], [0.53, 3.64, 22.59], [4.32, 4.13, 23.11], [1.73, 4.56, 23.16], [0.44, 8.45, 23.31], [2.96, 0.82, 23.24], [3.47, 6.41, 23.76], [0.53, 2.16, 23.24], [3.95, 8.27, 24.28], [3.93, 2.36, 24.27], [3.89, 2.39, 37.82], [5.22, 4.67, 37.66], [1.25, 2.4, 37.66], [2.56, 4.66, 37.66], [1.25, 3.92, 35.39], [5.2, 1.64, 35.43], [3.89, 3.91, 35.44], [2.57, 1.65, 35.44], [1.24, 0.89, 33.15], [2.57, 3.16, 33.15], [3.89, 0.89, 33.15], [5.21, 3.16, 33.15], [3.88, 2.41, 30.78], [5.2, 4.68, 30.85], [1.24, 2.4, 30.84], [2.57, 4.68, 30.85], [1.26, 3.94, 28.64], [5.24, 1.64, 28.52], [3.89, 3.95, 28.45], [2.54, 1.64, 28.44], [1.29, 0.78, 24.57], [2.5, 3.13, 26.25], [3.97, 0.88, 26.27], [0.01, 3.14, 26.34], [1.25, 6.95, 37.82], [2.58, 0.11, 37.66], [3.89, 6.95, 37.66], [5.2, 0.11, 37.66], [3.89, 8.47, 35.39], [2.56, 6.2, 35.43], [1.25, 8.47, 35.44], [5.21, 6.2, 35.44], [3.89, 5.44, 33.15], [5.21, 7.72, 33.15], [1.24, 5.44, 33.15], [2.57, 7.72, 33.15], [1.24, 6.95, 30.86], [2.57, 0.14, 30.87], [3.89, 6.95, 30.85], [5.2, 0.14, 30.88], [3.89, 8.49, 28.66], [2.59, 6.2, 28.55], [1.25, 8.52, 28.66], [5.19, 6.19, 28.55], [3.87, 5.59, 25.78], [5.28, 7.82, 26.46], [1.26, 5.45, 26.38], [2.51, 7.89, 26.43]], "relaxed_positions_A": [[5.17, 0.92, 6.98], [0.04, 6.56, 7.31], [0.85, 2.44, 7.31], [3.46, 6.56, 7.27], [3.38, 0.82, 7.45], [0.7, 8.33, 7.51], [4.05, 4.09, 7.6], [1.33, 5.0, 7.56], [0.3, 3.71, 8.04], [2.95, 5.25, 8.01], [3.31, 0.79, 9.03], [0.71, 8.4, 9.15], [4.83, 0.36, 9.6], [2.2, 8.81, 9.61], [0.36, 3.78, 9.67], [2.96, 5.3, 9.65], [2.93, 2.17, 9.8], [0.28, 6.93, 9.71], [1.37, 5.46, 10.85], [4.0, 3.56, 10.81], [1.35, 2.39, 10.81], [3.98, 6.66, 10.78], [2.46, 6.9, 11.93], [5.1, 2.2, 11.93], [4.99, 5.33, 11.94], [2.35, 3.78, 11.94], [0.68, 8.85, 12.11], [3.32, 0.26, 12.11], [2.15, 8.33, 12.61], [4.79, 0.77, 12.61], [4.99, 5.33, 13.57], [2.35, 3.78, 13.57], [1.17, 4.81, 14.07], [3.81, 4.3, 14.07], [2.14, 8.34, 14.24], [4.78, 0.77, 14.24], [4.68, 6.76, 14.25], [2.04, 2.35, 14.25], [3.12, 0.95, 15.36], [0.48, 8.16, 15.36], [3.12, 6.95, 15.36], [0.48, 2.15, 15.36], [4.2, 2.35, 16.46], [1.56, 6.76, 16.46], [1.45, 0.77, 16.48], [4.09, 8.34, 16.48], [2.42, 4.3, 16.65], [5.07, 4.81, 16.65], [3.89, 3.78, 17.14], [1.25, 5.33, 17.14], [1.45, 0.77, 18.11], [4.09, 8.33, 18.11], [2.91, 0.26, 18.6], [0.27, 8.85, 18.6], [3.88, 3.8, 18.77], [1.24, 5.34, 18.77], [1.13, 2.21, 18.76], [3.78, 6.91, 18.8], [4.87, 5.55, 19.93], [2.21, 3.6, 19.84], [4.85, 2.39, 19.84], [2.22, 6.73, 19.92], [0.68, 6.9, 21.05], [3.3, 2.19, 20.93], [3.22, 5.4, 21.07], [0.56, 3.75, 20.97], [4.18, 8.83, 21.21], [1.56, 0.21, 21.1], [0.39, 8.35, 21.72], [3.0, 0.77, 21.63], [3.15, 5.23, 22.68], [0.54, 3.62, 22.59], [4.33, 4.14, 23.1], [1.75, 4.55, 23.13], [0.44, 8.46, 23.33], [2.98, 0.83, 23.26], [3.47, 6.44, 23.69], [0.53, 2.15, 23.23], [3.96, 8.28, 24.29], [3.94, 2.36, 24.3], [3.91, 2.4, 37.84], [5.24, 4.67, 37.68], [1.26, 2.41, 37.68], [2.58, 4.67, 37.68], [1.26, 3.92, 35.41], [5.22, 1.65, 35.45], [3.9, 3.92, 35.45], [2.59, 1.65, 35.45], [1.26, 0.89, 33.16], [2.58, 3.17, 33.16], [3.9, 0.89, 33.16], [5.23, 3.17, 33.16], [3.9, 2.41, 30.73], [5.21, 4.68, 30.87], [1.26, 2.4, 30.87], [2.59, 4.68, 30.87], [1.27, 3.93, 28.72], [5.27, 1.64, 28.47], [3.91, 3.96, 28.41], [2.55, 1.64, 28.42], [1.28, 0.8, 24.65], [2.52, 3.16, 26.26], [3.97, 0.85, 26.29], [0.03, 3.15, 26.33], [1.26, 6.95, 37.84], [2.59, 0.12, 37.68], [3.91, 6.96, 37.68], [5.22, 0.12, 37.68], [3.9, 8.48, 35.41], [2.58, 6.21, 35.45], [1.26, 8.47, 35.45], [5.23, 6.21, 35.45], [3.9, 5.45, 33.16], [5.22, 7.72, 33.16], [1.26, 5.45, 33.16], [2.58, 7.73, 33.16], [1.26, 6.96, 30.83], [2.58, 0.14, 30.88], [3.9, 6.96, 30.87], [5.22, 0.14, 30.88], [3.9, 8.48, 28.68], [2.6, 6.19, 28.55], [1.27, 8.53, 28.62], [5.2, 6.18, 28.55], [3.86, 5.6, 25.7], [5.29, 7.79, 26.45], [1.25, 5.42, 26.41], [2.55, 7.85, 26.43]], "largest_force_eV_per_A": 0.046}, "notes_on_the_results": {"warnings": ["ZnSiO₃'s bare levels, and so the dipole, are those of its partly filled plane, and may be far from a real surface's. So may the line-up, where the crystals hardly bond.", "The joined cell has rearranged, moving an atom of Sc in ScRh₃ by 1.6 Å, and another search could end elsewhere.", "Alone, the slab of ZnSiO₃ has rearranged, moving an atom of Zn by 2.8 Å. Its bare levels are that slab's, and the work is measured against it.", "The method joins the film to the table's slab again only where under 0.5 J/m² of work is left, so this joined cell is the search's own, and may not be the lowest. A lower one would have a higher work, and could have another line-up and dipole.", "The comparison with measurements had each search's own bare slabs and joined cell, so it doesn't test a work that is found this way."]}, "run_times": ["structure search with the learned potential PET-MAD and D3 (128 atoms): 424 s on 16 vCPUs (AMD EPYC).", "r²SCAN+rVV10 potentials and edges of a bulk crystal in our DFT code (20 atoms): 7 s on 16 vCPUs (AMD EPYC).", "HSE06 band edges of a bulk crystal in our DFT code (20 atoms): 13 s on 16 vCPUs (AMD EPYC).", "r²SCAN+rVV10 relaxation of a slab in our DFT code, 3 runs (48 to 128 atoms): 95 to 941 s each on 16 vCPUs (Intel Xeon).", "r²SCAN+rVV10 single point of a slab in our DFT code, 3 runs (48 to 128 atoms): 58 to 601 s each on 16 vCPUs (Intel Xeon).", "r²SCAN+rVV10 single point of the table's slab in our DFT code (80 atoms): 41 s on 16 vCPUs (AMD EPYC).", "HSE06 band edges of ZnSiO₃, at listed points and over the zone, in our DFT code (20 atoms): 12 s on 16 vCPUs (AMD EPYC)."]}